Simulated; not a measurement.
{"subject": "Segregation of Nb to the Σ5 (001) twist boundary of Mo (bcc)", "series": ["Guests at the Σ5 (001) twist boundary of Mo (bcc), in which the guest changes", "Nb at the grain boundaries of Mo (bcc), in which the boundary changes", "Nb at the Σ5 (001) twist boundary of bcc metals, in which the host changes"], "method": "Plane-wave PAW r²SCAN, at a cutoff of 450 eV, with no spin–orbit coupling, zero-point energy or entropy. The periodic cell has 164 sites and one guest for every 0.99 nm² of the boundary, 10.0 Å from its images. Its size is fixed, and its second boundary, whose atoms are held, is 13.1 Å away. The learned potential PET-MAD proposed forms at the boundary from 35 starts. r²SCAN relaxed 7 of those forms, mostly the likeliest to be lowest. The perfect crystal, in a cell of 128 sites, was searched likewise. The starts had the guest both on sites and in holes, and an atom that it replaces goes to the perfect crystal. The boundary has more symmetry than the whole cell, so some of the forms that were relaxed may be near copies. Only the lowest of any that match is listed. A guest beside a vacancy wasn't tried, and a large one may lie lower there. Relaxations ran to 0.015 eV/Å, looser than the program's default, on 4 k-points with a Gaussian smearing of 0.25 eV. Each energy is a single point on 22 k-points, at a smearing of 0.15 eV, with a search for lower electronic states, extrapolated to no smearing. In those the program solves a few k-points and interpolates to the rest, which isn't its default, and the search's trials take a coarser mesh. The other cells' meshes are about as dense. The other methods are such single points on r²SCAN's lowest structures, scaled to their own volume of Mo: PBEsol (300 eV, lengths × 0.9932) and RPBE (300 eV, lengths × 1.008). Neighbours are an element's atoms up to 1.25 times as far as its nearest. A segregation energy is a form's energy less that of the guest's lowest form in the perfect crystal, so a negative one means that the boundary binds it. Whether the guest would dissolve or precipitate isn't tested.", "known_errors": "In our tests on 14 cases in metals, twice the area moved the lowest segregation energy by 0.04 eV on average (6% of the mean size, and at most 0.20 eV), and the change in the work of separation by 0.05 eV on average (5% of the mean size, and at most 0.39 eV). Harder searches on other potentials found a form over 0.05 eV lower, in the bulk or at the boundary, in none of 40 random cases, and on the faces in 1 of 40.", "lab_check": "This sort missed its lab check, of segregation energies in metals. Differences between guests' enthalpies in one metal were off by 0.43 eV, or 139% of their measured size. The median of three of our higher-energy boundaries stood for a polycrystal. Ours is the lowest site's energy at 0 K, while a measurement is made hot, and averages over many sites.", "clean_boundary": {"method": "r²SCAN", "crystal": "bcc", "sigma": 5, "disorientation_deg": 36.87, "energy_J_m2": 2.285, "excess_volume_A": 0.18, "work_of_separation_J_m2": 4.71, "roomiest_hole_radius_A": 2.09, "roomiest_hole_radius_in_the_bulk_A": 1.76, "repeat_in_coincidence_cells": 1, "found_by": "A search of 1,030 trials on interatomic potentials, ranked by the learned PET-MAD, varied the grains' slide, the boundary's number of atoms and its repeat, at the crystal's composition. r²SCAN relaxed the lowest candidates, and this is the lowest of those that ended soundly, or the simplest that ties with it. Another form lies within 3% of its energy."}, "in_the_perfect_crystal": [{"form": "in place of Mo", "r²SCAN": {"site_without_the_guest": {"neighbours": "14 Mo at a mean 2.91 Å", "Voronoi_volume_A3": 15.6}, "guest_to_neighbours_A": {"Mo": [2.75, 2.75, 2.75, 2.75, 2.75, 2.75, 2.75, 2.75, 3.16, 3.16, 3.16, 3.16, 3.16, 3.16]}, "guest_Voronoi_volume_A3": 15.9, "largest_move_of_the_host_A": 0.02, "guest_Bader_charge_e": 0.69}}], "at_the_boundary": [{"form": "in place of Mo, on the plane (the roomiest site)", "r²SCAN": {"site_without_the_guest": {"neighbours": "12 Mo at a mean 2.93 Å", "Voronoi_volume_A3": 17.3}, "guest_to_neighbours_A": {"Mo": [2.7, 2.7, 2.85, 2.85, 2.92, 2.92, 2.95, 2.95, 3.02, 3.02, 3.25, 3.26]}, "guest_Voronoi_volume_A3": 17.8, "largest_move_of_the_host_A": 0.09, "guest_Bader_charge_e": 0.78, "segregation_energy_eV": -0.16}}, {"form": "in place of Mo, 1.7 Å from the plane", "r²SCAN": {"site_without_the_guest": {"neighbours": "9 Mo at a mean 2.83 Å", "Voronoi_volume_A3": 17.0}, "guest_to_neighbours_A": {"Mo": [2.61, 2.65, 2.68, 2.77, 2.88, 2.97, 2.99, 3.04, 3.16, 3.2, 3.22, 3.25]}, "guest_Voronoi_volume_A3": 17.5, "largest_move_of_the_host_A": 0.12, "guest_Bader_charge_e": 0.71, "segregation_energy_eV": -0.04}}, {"form": "in place of Mo, 3.4 Å from the plane", "r²SCAN": {"site_without_the_guest": {"neighbours": "13 Mo at a mean 2.88 Å", "Voronoi_volume_A3": 15.6}, "guest_to_neighbours_A": {"Mo": [2.65, 2.65, 2.74, 2.75, 2.77, 2.78, 2.79, 2.79, 3.15, 3.15, 3.17, 3.17, 3.18]}, "guest_Voronoi_volume_A3": 16.1, "largest_move_of_the_host_A": 0.07, "guest_Bader_charge_e": 0.65, "segregation_energy_eV": 0.07}}, {"form": "in place of Mo, 3.4 Å from the plane", "r²SCAN": {"site_without_the_guest": {"neighbours": "14 Mo at a mean 2.91 Å", "Voronoi_volume_A3": 15.8}, "guest_to_neighbours_A": {"Mo": [2.71, 2.72, 2.72, 2.74, 2.78, 2.79, 2.84, 2.93, 3.02, 3.09, 3.13, 3.16, 3.17, 3.2]}, "guest_Voronoi_volume_A3": 16.1, "largest_move_of_the_host_A": 0.07, "guest_Bader_charge_e": 0.69, "segregation_energy_eV": 0.1}}, {"form": "in place of Mo, 1.9 Å from the plane (the tightest site)", "r²SCAN": {"site_without_the_guest": {"neighbours": "13 Mo at a mean 2.87 Å", "Voronoi_volume_A3": 15.3}, "guest_to_neighbours_A": {"Mo": [2.7, 2.71, 2.73, 2.73, 2.74, 2.74, 2.77, 2.77, 3.1, 3.11, 3.14, 3.24, 3.24]}, "guest_Voronoi_volume_A3": 16.0, "largest_move_of_the_host_A": 0.28, "guest_Bader_charge_e": 0.61, "segregation_energy_eV": 0.27}}], "lowest_form": {"segregation_energy_eV": {"r²SCAN": -0.16, "PBEsol": -0.11, "RPBE": -0.12}, "agreement": "The methods agree on the sign. In r²SCAN, PBEsol and RPBE the boundary binds the guest. They span 0.05 eV, or 31% of the largest."}, "cohesion": {"method": "The cell is parted at the weakest cut that was found for the clean boundary (others may be as weak) by 13 Å of vacuum, with a dipole correction, and relaxed. The change in the work of separation is the guest's energy on the faces less that in its lowest form at the boundary (Rice and Wang's measure), so a positive one strengthens it and a negative one embrittles it. This is ideal brittle parting, with no plasticity, and it matters only as far as the guest gathers there. r²SCAN relaxed 10 of the potential's forms on the faces.", "lab_check": "This sort passed its lab check, of the sign of a guest's effect on cohesion in metals. Most of those measurements are loose, and the size of the change is unchecked.", "doubts": ["Some of these results are doubtful; see the notes after them."], "with_the_guest_in_its_lowest_form_on_or_just_under_either_face": {"form": "in place of Mo, in the outermost plane of a face", "r²SCAN": {"site_without_the_guest": {"neighbours": "8 Mo at a mean 2.83 Å"}, "guest_off_that_site_A": 0.47, "guest_to_neighbours_A": {"Mo": [2.55, 2.73, 2.73, 2.88, 2.89, 2.9, 3.14]}, "largest_move_of_the_host_A": 0.51, "guest_Bader_charge_e": 0.45, "change_in_work_function_eV": -0.04, "segregation_energy_eV": -0.16}, "change_in_work_of_separation_eV_per_guest": {"r²SCAN": 0.0, "PBEsol": -0.06, "RPBE": 0.0}, "at_this_coverage": {"r²SCAN": {"J_m2": 0.0, "percent_of_the_clean_work": 0.0}}, "agreement": "In PBEsol it lowers the work of separation of the boundary. In r²SCAN and RPBE the value is within 0.05 eV of zero. They span 0.06 eV, or 100% of the largest."}, "with_the_guest_left_where_that_cut_finds_it": {"form": "in place of Mo, 1.2 Å beneath the outermost plane of a face, though open to the vacuum", "r²SCAN": {"site_without_the_guest": {"neighbours": "8 Mo at a mean 2.79 Å"}, "guest_to_neighbours_A": {"Mo": [2.61, 2.7, 2.73, 2.79, 2.8, 3.03, 3.04, 3.19, 3.2]}, "largest_move_of_the_host_A": 0.49, "guest_Bader_charge_e": 0.6, "change_in_work_function_eV": 0.01, "segregation_energy_eV": -0.13}, "change_in_work_of_separation_eV_per_guest": {"r²SCAN": 0.02, "PBEsol": -0.03, "RPBE": 0.02}, "at_this_coverage": {"r²SCAN": {"J_m2": 0.0, "percent_of_the_clean_work": 0.1}}, "agreement": "In r²SCAN, PBEsol and RPBE the value is within 0.05 eV of zero."}, "notes_on_the_results": {"doubts": ["The host's moves on the faces count from a stored cell, which moves by up to 0.5 Å with no guest."]}}, "structure": {"about": "The lowest form at the boundary, relaxed in r²SCAN, in Å, from the guest outwards. The boundary is normal to z.", "cell": [[9.964, 0.0, 0.0], [0.0, 9.964, 0.0], [-1.984, 1.984, 26.197]], "atoms": "Nb 0.00 0.00 0.00; Mo 1.60 -0.93 1.97; Mo -0.92 1.60 -1.98; Mo 0.54 2.00 1.95; Mo 2.00 0.54 -1.96; Mo -2.88 0.33 -0.41; Mo 0.34 -2.88 0.39; Mo -1.55 -1.80 1.75; Mo -1.79 -1.56 -1.75; Mo 2.82 1.02 0.38; Mo 1.02 2.82 -0.40; Mo -2.35 1.17 1.92; Mo 1.17 -2.35 -1.93; Mo -0.41 0.05 3.42; Mo 0.06 -0.41 -3.43; Mo -1.79 3.09 0.05; Mo 3.09 -1.80 -0.04; Mo 2.62 1.08 3.41; Mo 1.08 2.62 -3.41; Mo 0.54 -2.92 3.40; Mo -2.92 0.54 -3.41; Mo -2.17 -3.98 0.38; Mo -3.98 -2.17 -0.39; Mo -1.42 3.08 3.42; Mo 3.08 -1.42 -3.43; Mo -3.40 -0.93 3.40; Mo -0.93 -3.40 -3.42; Mo 3.43 3.22 1.73; Mo 3.23 3.42 -1.74; Mo 4.72 -0.08 1.72; Mo 2.64 -3.82 1.93; Mo -3.81 2.64 -1.93; Mo -0.09 4.72 -1.73; Mo -4.65 2.13 0.38; Mo 2.13 -4.66 -0.39; Mo 4.91 -0.27 -1.74; Mo -0.28 4.91 1.73; Mo 3.57 -1.90 3.41; Mo -1.90 3.56 -3.42; Mo 1.58 -0.92 5.01; Mo -0.92 1.58 -5.02; Mo 0.58 2.06 5.00; Mo 2.06 0.58 -5.01; Mo -1.42 -1.92 4.95; Mo -1.92 -1.42 -4.96; Mo 1.58 4.06 3.41; Mo 4.06 1.58 -3.42; Mo -3.40 4.06 1.93; Mo -2.41 1.07 4.99; Mo 4.06 -3.40 -1.95; Mo 1.07 -2.41 -4.99; Mo -2.37 -3.91 3.40; Mo -3.91 -2.37 -3.40; Mo -4.47 -3.02 1.92; Mo -3.03 -4.48 -1.92; Mo -4.43 2.06 3.39; Mo 2.06 -4.44 -3.40; Mo -0.41 0.07 6.56; Mo 0.07 -0.41 -6.57; Mo 4.58 0.07 4.95; Mo 0.07 4.58 -4.95; Mo 3.56 3.06 4.94; Mo 3.07 3.56 -4.95; Mo 2.58 -3.91 4.99; Mo -3.91 2.57 -5.00; Mo 4.97 -4.97 0.01; Mo -0.41 5.05 4.95; Mo 5.05 -0.41 -4.96; Mo 2.57 1.07 6.55; Mo 1.07 2.57 -6.56; Mo 0.58 -2.91 6.54; Mo -2.91 0.57 -6.55; Mo -4.40 -2.92 4.99; Mo -2.92 -4.40 -5.00; Mo -3.40 4.06 5.00; Mo 4.06 -3.40 -5.00; Mo -1.41 3.06 6.55; Mo 3.07 -1.41 -6.56; Mo -3.40 -0.93 6.54; Mo -0.93 -3.41 -6.55; Mo 4.57 5.03 3.42; Mo 5.03 4.57 -3.42; Mo 3.57 -1.92 6.55; Mo -1.92 3.57 -6.56; Mo 1.58 4.06 6.54; Mo 4.06 1.58 -6.55; Mo -2.41 -3.91 6.55; Mo -3.91 -2.41 -6.56; Mo -4.40 2.07 6.54; Mo 2.07 -4.40 -6.55; Mo 1.59 -0.93 8.16; Mo -0.93 1.59 -8.16; Mo 0.57 2.07 8.15; Mo 2.07 0.57 -8.16; Mo -1.41 -1.92 8.10; Mo -1.92 -1.42 -8.10; Mo -2.41 1.07 8.11; Mo 1.07 -2.41 -8.12; Mo 3.57 3.06 8.10; Mo 2.57 -3.92 8.11; Mo 3.07 3.57 -8.10; Mo -3.91 2.57 -8.12; Mo -0.42 5.06 8.10; Mo 5.06 -0.42 -8.11; Mo -0.38 0.08 9.70; Mo -4.41 -2.92 8.15; Mo 0.08 -0.38 -9.71; Mo -3.39 4.06 8.15; Mo -2.91 -4.41 -8.16; Mo 4.06 -3.40 -8.16; Mo -5.40 0.08 8.10; Mo 0.08 -5.40 -8.11; Mo -5.39 5.05 6.56; Mo 5.05 -5.39 -6.56; Mo 2.54 1.06 9.70; Mo 1.07 2.53 -9.70; Mo 0.58 -2.90 9.68; Mo -2.89 0.58 -9.69; Mo -1.41 3.06 9.69; Mo 3.06 -1.42 -9.69; Mo -3.40 -0.95 9.68; Mo -0.94 -3.40 -9.69; Mo 3.57 -1.92 9.69; Mo -1.92 3.57 -9.69; Mo 1.58 4.04 9.68; Mo 4.04 1.58 -9.69; Mo -2.45 -3.92 9.70; Mo -3.92 -2.45 -9.70; Mo -4.40 2.09 9.68; Mo 2.09 -4.41 -9.68; Mo -1.41 -1.92 11.15; Mo -1.92 -1.42 -11.16; Mo -2.47 0.97 11.17; Mo 0.97 -2.48 -11.18; Mo 1.73 -1.07 11.36; Mo -1.07 1.73 -11.37; Mo 0.43 2.22 11.37; Mo 2.22 0.43 -11.38; Mo 3.57 3.06 11.15; Mo 3.06 3.57 -11.16; Mo 2.51 -4.02 11.17; Mo -4.01 2.51 -11.18; Mo -5.36 5.06 9.70; Mo 5.06 -5.36 -9.71; Mo -0.35 5.16 11.17; Mo 5.16 -0.35 -11.18; Mo -5.33 0.18 11.17; Mo 0.18 -5.33 -11.18; Mo -3.25 3.91 11.36; Mo 3.91 -3.26 -11.37; Mo -4.55 -2.76 11.37; Mo -2.76 -4.56 -11.38; Mo -0.17 0.01 12.71; Mo 0.01 -0.17 -12.71; Mo 2.33 1.13 12.70; Mo 1.13 2.32 -12.71; Mo 0.16 -2.84 13.09; Mo -2.99 -1.00 13.09; Mo -2.66 -3.85 12.70; Mo -3.85 -2.66 -12.71; Mo 2.00 3.98 13.09; Mo -4.82 2.14 13.09; Mo -5.15 4.99 12.71; Mo 4.99 -5.16 -12.71"}, "run_times": ["relaxations with the learned potential PET-MAD, which propose the guest's sites, 3 runs (128 to 164 atoms): 198 to 333 s each on 16 vCPUs (AMD EPYC).", "r²SCAN relaxation, 4 runs (128 to 129 atoms): 177 to 837 s each on 8 vCPUs (AMD EPYC).", "r²SCAN single point, with a search for lower electronic states, in the DFT code, 10 runs (128 to 164 atoms): 340 to 2,187 s each on 16 vCPUs (AMD EPYC, Intel Xeon).", "PBEsol stresses of the perfect crystal, for its lattice, in the DFT code (1 atoms): 5 s on 16 vCPUs (AMD EPYC).", "PBEsol single point, with a search for lower electronic states, in the DFT code, 3 runs (128 to 164 atoms): 23 to 29 s each on one H200.", "PBEsol single point, with a search for lower electronic states, in the DFT code, 2 runs (128 to 164 atoms): 144 to 491 s each on 16 vCPUs (AMD EPYC, Intel Xeon).", "RPBE stresses of the perfect crystal, for its lattice, in the DFT code (1 atoms): 4 s on 16 vCPUs (AMD EPYC).", "RPBE single point, with a search for lower electronic states, in the DFT code, 3 runs (128 to 164 atoms): 26 to 32 s each on one H200.", "RPBE single point, with a search for lower electronic states, in the DFT code, 2 runs (128 to 164 atoms): 100 to 630 s each on 16 vCPUs (AMD EPYC, Intel Xeon).", "r²SCAN relaxation, 19 runs (164 atoms): 397 to 1,444 s each on 16 vCPUs (AMD EPYC, AMD EPYC 9755, Intel Xeon, Intel Xeon 6975P-C).", "r²SCAN relaxation (164 atoms): 37 s on one H200.", "r²SCAN single point, with a search for lower electronic states, in the DFT code (164 atoms): 82 s on one H200.", "r²SCAN relaxation, 6 runs (164 to 165 atoms): 26 to 35 s each on one H100.", "r²SCAN single point, with a search for lower electronic states, in the DFT code, 2 runs (164 atoms): 89 to 101 s each on one H100.", "PBEsol single point, with a search for lower electronic states, in the DFT code, 2 runs (164 atoms): 32 to 36 s each on one H100.", "RPBE single point, with a search for lower electronic states, in the DFT code, 2 runs (164 atoms): 35 s each on one H100."]}